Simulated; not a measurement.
{"material": "R-3 CaPtF₆(12-32) on P6₃/mmc BN(0001)", "family": "junctions of semiconductors and insulators", "design": {"substrate": "BN", "film": "CaPtF6", "fit": 1}, "method": "One abrupt interface between two stoichiometric slabs in vacuum, at 0 K, with the film strained to the substrate. Indices are on the axes of each space group's standard setting. Each crystal was relaxed beforehand in r²SCAN+rVV10 in VASP. The learned potential PET-MAD ranked its faces and endings, and with D3 chose the arrangement, and but for magnetic metals and some other magnets set the film's thinning and inner displacements and each slab's far face, which DFT holds as they are. r²SCAN+rVV10 in our DFT code (PAW, 480 eV, dipole correction) relaxed up to 6 Å on each side of the interface, and the same atoms of each slab alone, for up to three pairs of endings. The values are those of the pair with the highest work of separation less the cost of its two cuts, which is the potential's less what the bare slabs gain in DFT. Band edges are those of the unstrained bulk crystals in HSE06, plus any spin–orbit shift from r²SCAN in VASP, lined up by the atoms' potentials in each slab's middle, and followed to the interface along any field there.", "check_against_measurements": {"summary": "The valence offsets were compared with published measurements on 103 pairs, whatever face was measured, and the conduction offsets on 40, many of them derived from measured gaps. They were 0.91 and 0.93 eV off (root mean square). Half of the valence offsets were within 0.38 eV, but 19 missed by over 1 eV, and the worst by 3.9 eV. Sorted afterwards, those with a face that is said to be made neutral by a partly filled plane, or with a warning of a field, did no better than predicting no change, and those with a gap of over 6 eV were about 1.2 eV off. The work and the dipole are unchecked. About a fifth of the library was added after this comparison: most of its magnets, ordered alloys and semimetals, every crystal of over 24 atoms, and those with Pr, Nd or a noble gas.", "properties": {"valence offset": {"bar": "missed, with a mean error in a change of 0.92 eV, against a bar of 0.35 and 1.76 for predicting no change", "least_change_taken_as_resolved": "0.95 eV"}, "conduction offset": {"bar": "missed, with a mean error in a change of 0.70 eV, against a bar of 0.35 and 1.42 for predicting no change", "least_change_taken_as_resolved": "0.95 eV"}}}, "known_limit": "Our DFT code often warns that a k-mesh, which is shifted off Γ, lacks the crystal's symmetry. For 107 bulk crystals with that warning, the HSE06 gaps were within 0.1 eV of VASP's. Its effect on the slabs is untested.", "warnings": ["Nothing tests how far the two crystals would react in time, or whether this interface could be grown. Other faces, endings or oxygen contents can give very different values."], "caution": "Some of these results are doubtful; see the notes after them.", "substrate": {"formula": "BN", "space_group": "P6_3/mmc", "lattice_lengths_A": [2.502, 2.502, 6.471], "face": "(0001)", "cells_in_the_ending": 1, "outer_planes_before_relaxing": "BN, BN at 3.2 Å", "on_the_relaxed_bare_face": "each element's outermost atom lies at a depth of 0.0 Å for B and 0.0 Å for N", "hse06_gap_eV": 5.52, "r2scan_rvv10_gap_without_spin_orbit_coupling_eV": 4.72, "spin_orbit_coupling_included": false, "bare_ionisation_energy_eV": 6.58, "bare_electron_affinity_eV": 1.07}, "film": {"formula": "CaPtF6", "space_group": "R-3", "lattice_lengths_A": [5.068, 5.068, 14.946], "face": "(12-32)", "cells_in_the_ending": 1, "outer_planes_before_relaxing": "F₂, F at 0.4 Å, CaPt at 1.3 Å, F₂ at 1.7 Å (the cut goes through a plane of F₂, and leaves it partly filled, with F)", "on_the_relaxed_bare_face": "each element's outermost atom lies at a depth of 0.0 Å for F, 1.1 Å for Ca and 1.3 Å for Pt", "note": "The lattice lengths are the unstrained crystal's, and the bare levels the strained film's.", "hse06_gap_eV": 4.65, "r2scan_rvv10_gap_without_spin_orbit_coupling_eV": 3.16, "spin_orbit_coupling_included": true, "bare_ionisation_energy_eV": 8.73, "bare_electron_affinity_eV": 4.08}, "fit": "1 cell of CaPtF₆(12-32) on 12 of BN(0001), with [2-201] along [11-20], in 65.1 Å² and 240 atoms; the film is strained by −1.2% and −3.7% in the plane and +2.2% along its normal", "values": {"valence_offset_eV": -2.01, "conduction_offset_eV": -2.88, "work_of_separation_J_per_m2": 0.22, "shortest_distance_across_A": 2.56, "interface_dipole_eV": 0.13, "alignment": "staggered (type II), with the lower conduction edge in CaPtF₆ and the higher valence edge in BN"}, "standard_errors": {}, "definitions": {"valence_offset_eV": "The film's valence edge less the substrate's.", "conduction_offset_eV": "The film's conduction edge less the substrate's.", "work_of_separation_J_per_m2": "The energy to part the interface into two relaxed slabs, with the film still strained.", "shortest_distance_across_A": "The shortest distance between an atom of the substrate and one of the film.", "interface_dipole_eV": "How far joining raises the film's levels against the substrate's, from where a common vacuum level puts them."}, "search": ["the learned potential PET-MAD, with D3's dispersion, relaxed 32 placings, and has a work of separation of 0.44 J/m² for this one", "BN ends, before relaxing and in one cell of its face, in BN, BN at 3.2 Å", "CaPtF₆ ends, before relaxing and in one cell of its face, in F₂, F at 0.4 Å, CaPt at 1.3 Å, F₂ at 1.7 Å (the cut goes through a plane of F₂, and leaves it partly filled, with F)"], "other_endings": [], "bonding": "shortest distance across 2.56 Å (F–B, the film's atom first); contacts within 1.17 times their covalent radii and 0.7 Å of both atoms' shortest: none", "structure": {"cell_A": [[-7.507, 0.0, 0.0], [2.502, -8.668, 0.0], [0.0, 0.0, 53.76]], "symbols": "B N B N B N B N B N B N B N B N B N B N B N B N B N B N B N B N B N B N B N B N B N B N B N B N B N B N B N B N B N B N B N B N B N B N B N B N B N B N B N B N B N B N B N B N B N B N B N B N B N B N B N B N B N B N B N B N B N B N B N B N B N B N B N B N B N B N B N B N B N B N B N B N F F F Ca Pt F F F F F F Ca Pt F F F F F F Ca Pt F F F F F F Ca Pt F F F F F F Ca Pt F F F F F F Ca Pt F F F F F F Ca Pt F F F F F F Ca Pt F F F F F F Ca Pt F F F F F F Ca Pt F F F F F F Ca Pt F F F F F F Ca Pt F F F", "substrate_atoms": 144, "positions_from_the_learned_potential_A": [[-3.74, -5.06, 7.36], [-2.49, -5.78, 7.36], [-2.51, -5.79, 10.68], [-3.76, -5.07, 10.68], [-3.75, -5.06, 14.05], [-2.5, -5.78, 14.05], [-2.5, -5.78, 17.29], [-3.75, -5.06, 17.29], [-3.74, -5.06, 20.65], [-2.49, -5.78, 20.64], [-2.48, -5.78, 23.97], [-3.73, -5.06, 23.94], [-4.99, -2.89, 7.36], [-3.74, -3.61, 7.36], [-3.76, -3.62, 10.68], [-5.01, -2.9, 10.68], [-5.0, -2.89, 14.05], [-3.75, -3.61, 14.05], [-3.75, -3.61, 17.29], [-5.0, -2.89, 17.29], [-4.99, -2.89, 20.65], [-3.74, -3.61, 20.64], [-3.73, -3.62, 23.98], [-4.98, -2.89, 23.95], [-6.24, -0.72, 7.36], [-4.99, -1.44, 7.36], [-5.01, -1.45, 10.68], [-6.27, -0.73, 10.68], [-6.26, -0.72, 14.05], [-5.0, -1.44, 14.05], [-5.0, -1.44, 17.29], [-6.26, -0.72, 17.29], [-6.24, -0.73, 20.65], [-4.99, -1.45, 20.64], [-4.98, -1.45, 23.93], [-6.23, -0.73, 23.87], [-1.23, -5.06, 7.36], [0.02, -5.78, 7.36], [-0.01, -5.79, 10.68], [-1.26, -5.07, 10.68], [-1.25, -5.06, 14.05], [-0.0, -5.78, 14.05], [-0.0, -5.78, 17.29], [-1.25, -5.06, 17.29], [-1.23, -5.06, 20.65], [0.02, -5.78, 20.64], [0.03, -5.78, 23.94], [-1.23, -5.06, 23.95], [-2.49, -2.89, 7.36], [-1.23, -3.61, 7.36], [-1.26, -3.62, 10.68], [-2.51, -2.9, 10.68], [-2.5, -2.89, 14.05], [-1.25, -3.61, 14.05], [-1.25, -3.61, 17.29], [-2.5, -2.89, 17.29], [-2.49, -2.89, 20.65], [-1.23, -3.61, 20.64], [-1.22, -3.62, 23.98], [-2.48, -2.89, 24.0], [-3.74, -0.72, 7.36], [-2.49, -1.44, 7.36], [-2.51, -1.45, 10.68], [-3.76, -0.73, 10.68], [-3.75, -0.72, 14.05], [-2.5, -1.44, 14.05], [-2.5, -1.44, 17.29], [-3.75, -0.72, 17.29], [-3.74, -0.73, 20.65], [-2.49, -1.45, 20.64], [-2.48, -1.45, 23.97], [-3.73, -0.72, 23.91], [-2.49, -7.22, 7.36], [-1.23, -7.95, 7.36], [-1.26, -7.96, 10.68], [-2.51, -7.23, 10.68], [-2.5, -7.22, 14.05], [-1.25, -7.95, 14.05], [-1.25, -7.95, 17.29], [-2.5, -7.22, 17.29], [-2.49, -7.23, 20.65], [-1.23, -7.95, 20.64], [-1.22, -7.95, 23.94], [-2.48, -7.23, 23.92], [1.27, -5.06, 7.36], [-4.99, -5.78, 7.36], [-5.01, -5.79, 10.68], [1.24, -5.07, 10.68], [1.25, -5.06, 14.05], [-5.0, -5.78, 14.05], [-5.0, -5.78, 17.29], [1.25, -5.06, 17.29], [1.27, -5.06, 20.65], [-4.99, -5.78, 20.64], [-4.98, -5.78, 23.93], [1.28, -5.06, 23.93], [0.02, -2.89, 7.36], [-6.24, -3.61, 7.36], [-6.27, -3.62, 10.68], [-0.01, -2.9, 10.68], [-0.0, -2.89, 14.05], [-6.26, -3.61, 14.05], [-6.26, -3.61, 17.29], [-0.0, -2.89, 17.29], [0.02, -2.89, 20.65], [-6.24, -3.61, 20.64], [-6.23, -3.61, 23.96], [0.02, -2.89, 23.94], [-1.23, -0.72, 7.36], [0.02, -1.44, 7.36], [-0.01, -1.45, 10.68], [-1.26, -0.73, 10.68], [-1.25, -0.72, 14.05], [-0.0, -1.44, 14.05], [-0.0, -1.44, 17.29], [-1.25, -0.72, 17.29], [-1.23, -0.73, 20.65], [0.02, -1.45, 20.64], [0.03, -1.45, 23.94], [-1.23, -0.72, 23.96], [0.02, -7.22, 7.36], [1.27, -7.95, 7.36], [1.24, -7.96, 10.68], [-0.01, -7.23, 10.68], [-0.0, -7.22, 14.05], [1.25, -7.95, 14.05], [1.25, -7.95, 17.29], [-0.0, -7.22, 17.29], [0.02, -7.23, 20.65], [1.27, -7.95, 20.64], [1.28, -7.95, 23.92], [0.03, -7.22, 23.91], [-4.99, -7.22, 7.36], [-3.74, -7.95, 7.36], [-3.76, -7.96, 10.68], [-5.01, -7.23, 10.68], [-5.0, -7.22, 14.05], [-3.75, -7.95, 14.05], [-3.75, -7.95, 17.29], [-5.0, -7.22, 17.29], [-4.99, -7.23, 20.65], [-3.74, -7.95, 20.64], [-3.72, -7.95, 23.92], [-4.98, -7.23, 23.91], [-5.52, -5.05, 46.4], [0.58, -7.52, 45.9], [-1.09, -5.29, 46.04], [-3.36, -5.53, 45.3], [0.62, -5.73, 45.15], [-2.71, -7.63, 45.07], [-5.25, -1.61, 45.02], [-0.06, -0.3, 44.65], [-5.27, -6.19, 44.19], [0.59, -4.0, 44.24], [-0.46, -6.54, 43.77], [-2.08, -0.01, 43.78], [-5.84, -0.29, 43.78], [-1.95, -2.24, 43.33], [-2.41, -4.9, 43.44], [-4.45, -3.37, 43.01], [-4.11, -0.35, 42.92], [-3.84, -7.55, 42.48], [-6.57, -1.52, 42.5], [1.04, -3.67, 42.03], [-2.75, -3.53, 42.1], [1.4, -5.84, 41.64], [0.91, -8.49, 41.59], [-1.16, -6.74, 41.2], [-1.04, -3.76, 41.23], [-3.13, -2.17, 40.78], [-3.54, -4.84, 40.92], [-3.19, -7.03, 40.37], [0.56, -7.03, 40.36], [-5.32, -0.53, 40.02], [-5.8, -3.21, 39.92], [-0.29, -1.48, 39.6], [-5.24, -7.27, 39.48], [0.26, -5.54, 39.15], [-0.22, -8.22, 39.05], [-2.34, -1.72, 38.71], [-6.1, -1.72, 38.71], [-1.97, -3.89, 38.37], [-2.45, -6.57, 38.26], [-4.45, -4.84, 37.95], [-4.4, -1.95, 37.82], [-6.4, -0.22, 37.5], [0.63, -2.91, 37.4], [1.0, -5.08, 37.06], [-2.75, -5.08, 37.05], [1.38, -7.24, 36.71], [-1.61, -1.26, 36.61], [-1.1, -8.2, 36.29], [-1.05, -5.31, 36.17], [-3.05, -3.58, 35.84], [-3.53, -6.26, 35.74], [-3.15, -8.43, 35.4], [0.6, -8.43, 35.4], [-5.28, -1.93, 35.06], [-5.77, -4.62, 34.95], [-0.26, -2.89, 34.64], [-0.2, -0.0, 34.51], [0.3, -6.94, 34.19], [-2.69, -0.95, 34.09], [-2.31, -3.12, 33.75], [-6.06, -3.12, 33.74], [-1.93, -5.29, 33.4], [-2.42, -7.97, 33.3], [-4.42, -6.25, 32.98], [-4.36, -3.36, 32.86], [-6.37, -1.63, 32.53], [0.66, -4.31, 32.43], [1.05, -6.49, 32.1], [-2.72, -6.49, 32.11], [-1.09, -0.0, 31.63], [-1.43, -2.72, 31.63], [-3.6, -1.21, 31.37], [-0.99, -6.75, 31.27], [-3.09, -5.01, 30.88], [-3.56, -7.69, 30.84], [-5.69, -1.21, 30.48], [-1.92, -1.28, 30.43], [-5.58, -3.24, 29.59], [1.38, -5.9, 29.41], [-0.57, -4.06, 28.89], [-0.24, -1.2, 29.41], [0.1, -8.49, 29.25], [-2.79, -2.49, 29.17], [-2.69, -4.69, 28.73], [1.2, -4.32, 28.16], [-1.29, -6.6, 28.6], [-5.01, -0.56, 28.44], [-4.04, -6.86, 28.44], [-4.52, -4.45, 27.4], [-6.56, -2.88, 26.93], [0.63, -5.61, 26.78], [1.32, -7.57, 27.71], [-2.51, -7.56, 27.45], [-0.86, -8.16, 26.56], [-2.51, -5.84, 26.53], [-4.02, -8.32, 26.42]], "relaxed_positions_A": [[-3.74, -5.06, 7.36], [-2.49, -5.78, 7.36], [-2.51, -5.79, 10.68], [-3.76, -5.07, 10.68], [-3.75, -5.06, 14.05], [-2.5, -5.78, 14.05], [-2.5, -5.78, 17.29], [-3.75, -5.06, 17.29], [-3.74, -5.05, 20.56], [-2.49, -5.78, 20.56], [-2.48, -5.79, 23.86], [-3.73, -5.06, 23.85], [-4.99, -2.89, 7.36], [-3.74, -3.61, 7.36], [-3.76, -3.62, 10.68], [-5.01, -2.9, 10.68], [-5.0, -2.89, 14.05], [-3.75, -3.61, 14.05], [-3.75, -3.61, 17.29], [-5.0, -2.89, 17.29], [-4.99, -2.88, 20.56], [-3.74, -3.61, 20.56], [-3.74, -3.62, 23.86], [-4.98, -2.9, 23.84], [-6.24, -0.72, 7.36], [-4.99, -1.44, 7.36], [-5.01, -1.45, 10.68], [-6.27, -0.73, 10.68], [-6.26, -0.72, 14.05], [-5.0, -1.44, 14.05], [-5.0, -1.44, 17.29], [-6.26, -0.72, 17.29], [-6.24, -0.72, 20.56], [-4.99, -1.44, 20.56], [-4.99, -1.46, 23.8], [-6.24, -0.73, 23.74], [-1.23, -5.06, 7.36], [0.02, -5.78, 7.36], [-0.01, -5.79, 10.68], [-1.26, -5.07, 10.68], [-1.25, -5.06, 14.05], [0.0, -5.78, 14.05], [0.0, -5.78, 17.29], [-1.25, -5.06, 17.29], [-1.24, -5.05, 20.57], [0.02, -5.77, 20.57], [0.02, -5.78, 23.87], [-1.23, -5.06, 23.87], [-2.49, -2.89, 7.36], [-1.23, -3.61, 7.36], [-1.26, -3.62, 10.68], [-2.51, -2.9, 10.68], [-2.5, -2.89, 14.05], [-1.25, -3.61, 14.05], [-1.25, -3.61, 17.29], [-2.5, -2.89, 17.29], [-2.49, -2.89, 20.56], [-1.24, -3.61, 20.57], [-1.23, -3.62, 23.88], [-2.48, -2.9, 23.88], [-3.74, -0.72, 7.36], [-2.49, -1.44, 7.36], [-2.51, -1.45, 10.68], [-3.76, -0.73, 10.68], [-3.75, -0.72, 14.05], [-2.5, -1.44, 14.05], [-2.5, -1.44, 17.29], [-3.75, -0.72, 17.29], [-3.74, -0.72, 20.56], [-2.49, -1.44, 20.56], [-2.49, -1.46, 23.86], [-3.73, -0.73, 23.82], [-2.49, -7.22, 7.36], [-1.23, -7.95, 7.36], [-1.26, -7.96, 10.68], [-2.51, -7.23, 10.68], [-2.5, -7.22, 14.05], [-1.25, -7.95, 14.05], [-1.25, -7.95, 17.29], [-2.5, -7.22, 17.29], [-2.49, -7.22, 20.56], [-1.24, -7.94, 20.56], [-1.24, -7.96, 23.84], [-2.48, -7.23, 23.83], [1.27, -5.06, 7.36], [-4.99, -5.78, 7.36], [-5.01, -5.79, 10.68], [1.24, -5.07, 10.68], [1.25, -5.06, 14.05], [-5.0, -5.78, 14.05], [-5.0, -5.78, 17.29], [1.25, -5.06, 17.29], [1.27, -5.05, 20.57], [-4.99, -5.77, 20.57], [-4.98, -5.78, 23.85], [1.27, -5.06, 23.87], [0.02, -2.89, 7.36], [-6.24, -3.61, 7.36], [-6.27, -3.62, 10.68], [-0.01, -2.9, 10.68], [0.0, -2.89, 14.05], [-6.26, -3.61, 14.05], [-6.26, -3.61, 17.29], [0.0, -2.89, 17.29], [0.02, -2.88, 20.56], [-6.24, -3.61, 20.56], [-6.24, -3.62, 23.86], [0.02, -2.9, 23.86], [-1.23, -0.72, 7.36], [0.02, -1.44, 7.36], [-0.01, -1.45, 10.68], [-1.26, -0.73, 10.68], [-1.25, -0.72, 14.05], [0.0, -1.44, 14.05], [0.0, -1.44, 17.29], [-1.25, -0.72, 17.29], [-1.24, -0.72, 20.56], [0.01, -1.44, 20.56], [0.03, -1.46, 23.83], [-1.23, -0.73, 23.89], [0.02, -7.22, 7.36], [1.27, -7.95, 7.36], [1.24, -7.96, 10.68], [-0.01, -7.23, 10.68], [0.0, -7.22, 14.05], [1.25, -7.95, 14.05], [1.25, -7.95, 17.29], [0.0, -7.22, 17.29], [0.01, -7.22, 20.56], [1.27, -7.94, 20.57], [1.27, -7.95, 23.83], [0.02, -7.23, 23.86], [-4.99, -7.22, 7.36], [-3.74, -7.95, 7.36], [-3.76, -7.96, 10.68], [-5.01, -7.23, 10.68], [-5.0, -7.22, 14.05], [-3.75, -7.95, 14.05], [-3.75, -7.95, 17.29], [-5.0, -7.22, 17.29], [-4.99, -7.22, 20.56], [-3.74, -7.94, 20.56], [-3.73, -7.96, 23.81], [-4.99, -7.23, 23.84], [-5.48, -4.9, 46.42], [0.62, -7.37, 45.92], [-1.06, -5.14, 46.05], [-3.33, -5.38, 45.31], [0.65, -5.58, 45.16], [-2.67, -7.48, 45.09], [-5.22, -1.46, 45.03], [-0.02, -0.15, 44.66], [-5.23, -6.04, 44.2], [0.62, -3.85, 44.26], [-0.43, -6.39, 43.78], [-2.05, 0.14, 43.8], [-5.8, -0.13, 43.8], [-1.92, -2.09, 43.34], [-2.37, -4.75, 43.45], [-4.42, -3.22, 43.02], [-4.08, -0.2, 42.93], [-3.81, -7.4, 42.5], [-6.53, -1.37, 42.51], [1.08, -3.52, 42.05], [-2.71, -3.38, 42.12], [1.44, -5.69, 41.65], [0.94, -8.34, 41.61], [-1.12, -6.59, 41.21], [-1.0, -3.61, 41.25], [-3.1, -2.02, 40.8], [-3.51, -4.69, 40.93], [-3.16, -6.88, 40.38], [0.6, -6.88, 40.38], [-5.28, -0.38, 40.04], [-5.77, -3.06, 39.93], [-0.26, -1.33, 39.61], [-5.21, -7.12, 39.49], [0.3, -5.39, 39.17], [-0.18, -8.07, 39.06], [-2.31, -1.57, 38.72], [-6.06, -1.57, 38.72], [-1.93, -3.74, 38.38], [-2.42, -6.42, 38.28], [-4.42, -4.69, 37.96], [-4.36, -1.8, 37.84], [-6.37, -0.07, 37.51], [0.66, -2.76, 37.41], [1.04, -4.92, 37.07], [-2.72, -4.92, 37.07], [1.41, -7.09, 36.73], [-1.57, -1.11, 36.62], [-1.07, -8.05, 36.3], [-1.01, -5.16, 36.18], [-3.02, -3.43, 35.86], [-3.5, -6.11, 35.75], [-3.12, -8.28, 35.41], [0.63, -8.28, 35.41], [-5.25, -1.78, 35.07], [-5.73, -4.47, 34.97], [-0.22, -2.74, 34.65], [-0.17, 0.15, 34.53], [0.33, -6.79, 34.2], [-2.65, -0.8, 34.1], [-2.27, -2.97, 33.76], [-6.03, -2.97, 33.76], [-1.9, -5.14, 33.42], [-2.38, -7.82, 33.31], [-4.38, -6.1, 32.99], [-4.33, -3.21, 32.87], [-6.33, -1.48, 32.55], [0.7, -4.16, 32.44], [1.12, -6.35, 32.04], [-2.68, -6.34, 32.12], [-1.03, 0.13, 31.54], [-1.5, -2.53, 31.67], [-3.55, -0.91, 31.22], [-0.95, -6.62, 31.31], [-3.03, -4.88, 30.89], [-3.51, -7.55, 30.86], [-5.65, -1.07, 30.48], [-1.84, -1.16, 30.35], [-5.53, -3.19, 29.9], [1.65, -5.81, 29.9], [-0.51, -4.26, 29.44], [-0.14, -1.35, 29.45], [0.38, -8.45, 29.01], [-2.66, -2.43, 29.13], [-2.56, -4.66, 28.7], [1.22, -4.39, 28.58], [-1.55, -6.73, 28.76], [-5.05, -0.68, 28.37], [-4.29, -7.13, 28.35], [-4.55, -4.44, 27.73], [-6.78, -3.04, 27.33], [0.59, -5.7, 27.27], [1.33, -7.79, 27.13], [-2.64, -7.64, 27.46], [-0.94, -8.11, 26.59], [-2.65, -5.88, 26.63], [-4.0, -8.46, 26.3]], "largest_force_eV_per_A": 0.052}, "notes_on_the_results": {"warnings": ["CaPtF₆'s bare levels, and so the dipole, are those of its partly filled plane, and may be far from a real surface's. So may the line-up, where the crystals hardly bond."]}, "run_times": ["structure search with the learned potential PET-MAD and D3 (240 atoms): 654 s on 16 vCPUs (Intel Xeon).", "r²SCAN+rVV10 potentials and edges of a bulk crystal in our DFT code, 2 runs (4 to 8 atoms): 3 to 10 s each on 16 vCPUs (AMD EPYC, Intel Xeon).", "HSE06 band edges of a bulk crystal in our DFT code, 2 runs (4 to 8 atoms): 4 to 7 s each on 16 vCPUs (AMD EPYC).", "r²SCAN+rVV10 relaxation of a slab in our DFT code, 3 runs (96 to 240 atoms): 93 to 1,597 s each on 16 vCPUs (Intel Xeon).", "r²SCAN+rVV10 single point of a slab in our DFT code, 3 runs (96 to 240 atoms): 106 to 572 s each on 16 vCPUs (Intel Xeon)."]}